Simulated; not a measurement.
{"formula": "RaPtO3", "space_group": "P6_3mc", "property": "effective masses", "method": {"name": "r²SCAN without spin–orbit coupling or phonons, as the bare bands' conductivity masses, averaged over each edge's carriers at 300 K", "program": "The DFT code and BoltzTraP2 26.3.1"}, "notes": ["A carrier's mass is the harmonic mean over directions.", "The distance to the next band is the least at one k-point, among the states within 0.1 eV of the edge.", "Spin–orbit coupling on its heavy atoms can change the masses markedly.", "Coordinates of k are in the reciprocal axes of the conventional cell.", "The remaining notes are on the crystal's structure and ground state.", "Nearly all the compounds of Ra from which the hull is built are copies of like elements' compounds, so a missing competing phase is likelier than usual.", "In our tests on compounds of Rh, Ir, Pd, Pt or Au with oxygen or a halogen, the gap in r²SCAN was typically 30 to 50% narrower than HSE06's, which may itself be too wide.", "With spin–orbit coupling a gap in r²SCAN is usually too narrow, so it needn't be nearer the real one than the gap without."], "caution": "Some of these results are doubtful; see the notes after them.", "values": {"electron_mass_mₑ": 1.6, "electron_masses_by_direction_mₑ": {"in the ab plane": 2.8, "along c": 0.87}, "electron_density_of_states_mass_mₑ": 6.2, "effective_density_of_conduction_states_at_300_K_per_cm3": 3.9e+20, "conduction_bottom_at": "near k = (0.49, 0, 0.39)", "distance_to_the_next_conduction_band_eV": 0.0, "hole_mass_mₑ": 3.2, "hole_masses_by_direction_mₑ": {"in the ab plane": 13, "along c": 1.3}, "hole_density_of_states_mass_mₑ": 12, "effective_density_of_valence_states_at_300_K_per_cm3": 1e+21, "valence_top_at": "near k = (0.19, 0, 0)", "distance_to_the_next_valence_band_eV": 0.0}, "structure": {"cell": {"a": 5.837, "c": 5.558}, "sites": [["Ra", "2b", "1/3", "2/3", 0], ["Pt", "2a", 0, 0, 0.1377], ["O", "6c", 0.1472, 0.8528, 0.3866]], "relaxed_in": "r²SCAN", "starting_structure": "a guess, made by putting other elements into another crystal's structure, with its cell estimated from like compounds, by learned potentials and a fit to DFT's volumes"}, "ground_state": {"method": "r²SCAN", "program": "dft", "energy_above_hull_meV_per_atom": 0, "magnetic_order": "none"}, "notes_on_the_results": {"notes": ["HSE06 puts the valence top at Γ, so the holes' masses may differ from these."], "on_the_method": {"known_error": "We have no test on bands as narrow as its holes', whose masses depend strongly on the functional, and whose real carriers often hop as small polarons."}}, "run_times": {"this_property": ["r²SCAN single point with band energies, 2 runs (10 atoms, 4×4×4 k-mesh): 8 s (bands at 2 k-points) and 15 s (bands at 40 k-points) on 4 vCPUs (Intel Xeon).", "r²SCAN single point with band energies, 5 runs (10 atoms, 4×4×4 k-mesh): from 15 s (bands at 161 k-points) to 32 s (bands at 320 k-points) on 16 vCPUs (Intel Xeon), summing to 2.0 min.", "BoltzTraP2, band interpolation and Boltzmann transport (10 atoms, 6 bands, 617 irreducible k-points): 31 s on 4 vCPUs (AMD EPYC).", "Together these used 35 vCPU-minutes."]}}